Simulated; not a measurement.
{"formula": "CrRu6Ga5", "space_group": "Immm", "property": "magnetocrystalline anisotropy and orbital moments", "method": {"name": "r²SCAN with spin–orbit coupling, in the projected form, by second variation, summed by tetrahedra", "program": "dft", "known_error": "On 20 ferromagnetic metals in our tests, given their measured structures and orders, it had the measured easy direction for 16 and the anisotropy constant within a factor of two for 10, but another order can reverse its sign. r²SCAN has no unique form for spins that can tilt. On 60 random magnets with small cells, in the DFT code but with smearing, older PAW data and coarser k-meshes, the spin–orbit part in its multicollinear form, which we trust less, differed from the projected form's by a median of 21%, and had the other sign for 6. In the projected form, second variation came within 10% of self-consistent runs for 56 of the 58 of those that had both."}, "notes": ["The anisotropy is for 0 K, and includes the dipolar energy. We haven't tested the orbital moments against measurements.", "An element's sites are numbered as they come in the structure.", "The remaining notes are on the crystal's structure and ground state.", "r²SCAN can give a metal moments that are too large, or that the real one lacks, and can choose the wrong order."], "caution": "Some of these results are doubtful; see the notes after them.", "values": {"anisotropy_constant_MJ_per_m3": 0.1, "anisotropy_energy_meV_per_magnetic_atom": 0.11, "easy_axis": "c", "hard_axis": "b", "direction_is_clear_of_the_k_point_error": false, "spin_magnetisation_T": 0.06, "orbital_moments_μB": {"spins along c": {"Cr": -0.009, "Ru1": 0.027, "Ru2": 0.035}, "spins along a": {"Cr": -0.004, "Ru1": 0.025, "Ru2": 0.028}}}, "structure": {"cell": {"a": 4.246, "b": 5.993, "c": 12.712}, "sites": [["Cr", "2a", 0, 0, 0], ["Ru", "4h", 0, 0.2427, 0.5], ["Ru", "8l", 0, 0.2533, 0.1683], ["Ga", "2d", 0.5, 0, 0.5], ["Ga", "4i", 0, 0, 0.3315], ["Ga", "4j", 0.5, 0, 0.159]], "relaxed_in": "r²SCAN", "starting_structure": "a guess, made by putting other elements into another crystal's structure, and relaxing or resizing it with learned potentials"}, "ground_state": {"method": "r²SCAN", "program": "dft", "energy_above_hull_meV_per_atom": 0, "magnetic_order": "ferromagnetic"}, "notes_on_the_results": {"notes": ["Spin–orbit coupling is added to the collinear state by second variation. In r²SCAN the spin moments within atomic spheres are Cr 2.54, Ru1 −0.26, Ru2 −0.30 μB.", "The easiest direction comes out as c. Spins along a cost 0.105 meV per magnetic atom more, and along b, the hardest, 0.131. The barrier between the first two is K = 0.104 MJ/m³, to within about 0.074 from the k-points and how they are summed. K is too near its error, so which direction is easier isn't settled.", "In meV per magnetic atom, the energy along a less that along c is made of +0.061 from spin–orbit coupling in second variation with smearing, +0.058 from removing the smearing and −0.014 from the dipolar fields between the atoms (without a sample's shape). Half the change in each element's spin–orbit energy is Cr +0.012, Ru +0.039, Ga +0.000. That splits what two elements cause together equally between them, and would add up to the first part if second order were exact. The shares leave out what removing the smearing adds, so they are at best a rough guide to which element causes the anisotropy.", "Orbital moments are means over a site's atoms, projected on orthogonalised (Löwdin) atomic orbitals, in second variation, and positive where parallel to the atom's spin.", "The anisotropy field 2|K|/M would be 4.1 T and the hardness 5.62, but no field, magnetic hardness or energy product is given as a value, since K's sign isn't settled.", "The dipolar part is summed over the spin density of the run without spin–orbit coupling. It leaves out each atom's field on itself, taking an atom to be all the points that lie nearest to it.", "In its projected form, r²SCAN sees the spin density only along the direction that is being tested, so a tilt of the spins away from that direction has no exchange field.", "The finest k-mesh has 1,944 points. The directions' energies are summed on it by tetrahedra, which have no smearing but converge more slowly with the k-mesh. The density, the spin and orbital moments and the elements' shares have a Gaussian smearing of 0.1 eV. The PAW data and the cutoff, of 528 eV, are the defaults of the DFT code."]}, "run_times": {"this_property": ["r²SCAN single point (12 atoms, 243 k-points, spin-polarised): 44 s on 4 vCPUs (Intel Xeon).", "NumPy and SciPy, dipolar sum over the spin density: 9 s on 4 vCPUs (Intel Xeon).", "r²SCAN single point with force-theorem magnetic anisotropy, continued from the converged state (12 atoms, 243 k-points, 1,944-point k-mesh for the non-self-consistent bands, spin-polarised): 7.4 min on 4 vCPUs (Intel Xeon).", "Together these used 33 vCPU-minutes."]}}